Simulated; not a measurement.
{"series": "Pairs of O on a site of C with a defect on a site of C in diamond, at the charge +1", "what_changes": "the partner", "about": "These values are gathered from the members' own records, and the series may have further members that aren't given here. A pair of members is compared in the methods that have both. The methods disagree on it if two put it in opposite orders, each by more than any stated margin, and it's otherwise too close to tell if one is within that margin. Signs are counted likewise. A percentage is null where the mean size is within the margin. Agreement between methods doesn't show that they're right.", "quantities": [{"quantity": "the relaxation volume with the Fermi level tied to the conduction band's edge, in Å³", "methods_and_checks": ["Plane-wave PAW DFT, from supercells' stresses, with each method on its own lattice. Against measurements, and as a share of their mean size, HSE06 missed the volumes of 12 dopants in Si, Ge, GaAs and diamond by 20% on average, the pressure shifts of 16 levels in Si, Ge, GaAs and InP by 19%, and the traceless dipoles of 6 defects in Si and diamond by 26%, with every clear sign right. Most of those levels' shifts are largely the band's own. No other host was checked, and so no oxide or nitride."], "members": [{"member": "Al on a site of C", "HSE06": 11.3, "DD-r²SCAN": 11.5, "r²SCAN": 11.8}, {"member": "As on a site of C", "HSE06": 13.1, "DD-r²SCAN": 13.2, "r²SCAN": 13.6}, {"member": "B on a site of C", "HSE06": 3.6, "DD-r²SCAN": 3.7, "r²SCAN": 3.8}, {"member": "Ge on a site of C", "HSE06": 13.6, "DD-r²SCAN": 13.7, "r²SCAN": 14.0}, {"member": "N on a site of C", "HSE06": 2.7, "DD-r²SCAN": 2.7, "r²SCAN": 2.9}, {"member": "O on a site of C", "HSE06": 5.0, "DD-r²SCAN": 5.1, "r²SCAN": 5.3}, {"member": "S on a site of C", "HSE06": 12.1, "DD-r²SCAN": 12.3, "r²SCAN": 12.5}, {"member": "Sn on a site of C", "note": "At the charge -1 the O has left its site for the middle of a C–C bond, and the other guest has moved towards the emptied site, so the pair's name fits poorly.", "HSE06": 18.8, "DD-r²SCAN": 19.1, "r²SCAN": 19.5}, {"member": "a vacancy of C", "HSE06": 1.6, "DD-r²SCAN": 1.8, "r²SCAN": 1.8}], "agreement": {"margin": 0.7, "all methods": {"on_each_member's_sign": {"agree": 9, "disagree": 0}, "on_each_pair's_order": {"agree": 34, "disagree": 0, "too_close_to_tell": 2}}, "DD-r²SCAN against HSE06": {"on_each_member's_sign": {"agree": 9, "disagree": 0}, "on_each_pair's_order": {"agree": 35, "disagree": 0, "too_close_to_tell": 1}, "mean_difference": 0.144, "mean_absolute_difference_as_percent_of_the_mean_size": 1.6, "mean_absolute_difference_in_changes_between_members_as_percent_of_their_mean_size": 1.4}, "r²SCAN against HSE06": {"on_each_member's_sign": {"agree": 9, "disagree": 0}, "on_each_pair's_order": {"agree": 34, "disagree": 0, "too_close_to_tell": 2}, "mean_difference": 0.378, "mean_absolute_difference_as_percent_of_the_mean_size": 4.2, "mean_absolute_difference_in_changes_between_members_as_percent_of_their_mean_size": 2.8}}}]}